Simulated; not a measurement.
{"material": "Cmcm Hf₃AlN(001) on P6₃mc ZnS(10-10) [4H polytype]", "family": "metals on semiconductors and insulators", "design": {"substrate": "ZnS P6_3mc", "film": "Hf3AlN", "fit": 1}, "method": "One abrupt interface between two stoichiometric slabs in vacuum, at 0 K, with the film strained to the substrate. Indices are on the axes of each space group's standard setting. Each crystal was relaxed beforehand in r²SCAN+rVV10 in VASP. The learned potential PET-MAD ranked its faces and endings, and with D3 chose the arrangement, and but for magnetic metals and some other magnets set the film's thinning and inner displacements and each slab's far face, which DFT holds as they are. r²SCAN+rVV10 in our DFT code (PAW, 480 eV, dipole correction) relaxed up to 6 Å on each side of the interface, and the same atoms of each slab alone, for up to three pairs of endings. The values are those of the pair with the highest work of separation less the cost of its two cuts, which is the potential's less what the bare slabs gain in DFT. Band edges are those of the unstrained bulk crystals in HSE06, plus any spin–orbit shift from r²SCAN in VASP, lined up by the atoms' potentials in each slab's middle, and followed to the interface along any field there.", "check_against_measurements": {"summary": "The barriers were compared with published measurements on 249 pairs, whatever face was measured and with a pair's two barriers related by its measured gap, and were 0.45 eV off for electrons and 0.53 for holes (root mean square), with the largest misses on wide gaps. Their differences between two substrates under one metal beat predicting none, though for electrons only narrowly without the gaps of over 5 eV, but those between two metals on one substrate didn't: they were 0.44 eV off against 0.38, though 70% of those measured at 0.2 eV or more had the right sign. The works were compared with those of 62 pairs, mostly from liquid drops on ceramics or glass and then raised by 28% (the median by which the solid metals' calculated surface energies exceed their liquids' measured surface tensions), and were 0.76 J/m² too high on average, most of all on nitrides, SiC and diamond, and their differences were worse than predicting none (1.04 against 0.54 J/m²). The dipole is unchecked. Where two metals' barriers were calculated to differ by 0.65 eV or more, the measured difference was typically a third of that, so a ranking of metals is the calculation's, and may not hold in real contacts. The 25 electron barriers that were calculated at 0.6 eV or less, with 1.5 eV or more for holes, were 0.5 eV too low on average. About a fifth of the library was added after this comparison: most of its magnets, ordered alloys and semimetals, every crystal of over 24 atoms, and those with Pr, Nd or a noble gas. Eleven electron barriers with those metals, seven of them Cr's, were then 0.77 eV off, or 0.43 without Cr on BN, which was 2.2 eV too low. Three more were stopped unfinished.", "properties": {"electron barrier": {"bar": "missed, with an error in a change of substrate of 0.63 eV, against a bar of 0.40 and 1.31 for predicting no change", "least_change_taken_as_resolved": "0.65 eV"}, "hole barrier": {"bar": "missed, with an error in a change of substrate of 0.80 eV, against a bar of 0.40 and 1.71 for predicting no change", "least_change_taken_as_resolved": "0.8 eV"}}, "failed": {"a barrier's change between two metals on one substrate": "an error of 0.44 eV, against a bar of 0.40 and 0.38 for predicting no change", "work of separation": "an error in a change of 1.04 J/m², against a bar of 0.45 and 0.54 for predicting no change"}}, "known_limit": "Against measurements of liquid metals on crystals with a gap, this method's works of separation did worse than predicting no change. They are those of ideal, clean faces, and can be many times the measured ones, above all on diamond, SiC and nitrides.", "warnings": ["Nothing tests how far the two crystals would react in time, or whether this interface could be grown. Other faces, endings or oxygen contents can give very different values."], "caution": "Some of these results are doubtful; see the notes after them.", "substrate": {"formula": "ZnS", "space_group": "P6_3mc", "lattice_lengths_A": [3.796, 3.796, 12.425], "face": "(10-10)", "cells_in_the_ending": 1, "outer_planes_before_relaxing": "ZnS, Zn₂S₂ at 1.1 Å, ZnS at 2.2 Å", "on_the_relaxed_bare_face": "each element's outermost atom lies at a depth of 0.0 Å for S and 0.7 Å for Zn", "hse06_gap_eV": 3.44, "r2scan_rvv10_gap_without_spin_orbit_coupling_eV": 2.73, "spin_orbit_coupling_included": true, "bare_ionisation_energy_eV": 6.83, "bare_electron_affinity_eV": 3.39}, "film": {"formula": "Hf3AlN", "space_group": "Cmcm", "lattice_lengths_A": [3.295, 11.325, 8.834], "face": "(001)", "cells_in_the_ending": 1, "outer_planes_before_relaxing": "Hf, N at 0.4 Å, Hf at 0.7 Å, HfAl at 2.6 Å", "on_the_relaxed_bare_face": "each element's outermost atom lies at a depth of 0.0 Å for Hf, 0.2 Å for N and 2.5 Å for Al", "note": "The lattice lengths are the unstrained crystal's, and the bare levels the strained film's.", "bare_work_function_eV": 3.64}, "fit": "5 cells of Hf₃AlN(001) on 2 of ZnS(10-10), with [310] along [1-210], in 94.3 Å² and 171 atoms; the film is strained by +2.4% and −1.3% in the plane and −0.4% along its normal", "values": {"electron_barrier_eV": 0.67, "hole_barrier_eV": 2.77, "work_of_separation_J_per_m2": 1.74, "shortest_distance_across_A": 2.12, "interface_dipole_eV": -0.43}, "standard_errors": {}, "definitions": {"electron_barrier_eV": "The substrate's conduction edge less the Fermi level.", "hole_barrier_eV": "The Fermi level less the substrate's valence edge.", "work_of_separation_J_per_m2": "The energy to part the interface into two relaxed slabs, with the film still strained.", "shortest_distance_across_A": "The shortest distance between an atom of the substrate and one of the film.", "interface_dipole_eV": "How far joining raises the film's levels against the substrate's, from where a common vacuum level puts them."}, "search": ["the learned potential PET-MAD, with D3's dispersion, relaxed 32 placings of 2 pairs of endings, and has a work of separation of 1.93 J/m² for this one", "ZnS ends, before relaxing and in one cell of its face, in ZnS, Zn₂S₂ at 1.1 Å, ZnS at 2.2 Å", "Hf₃AlN ends, before relaxing and in one cell of its face, in Hf, N at 0.4 Å, Hf at 0.7 Å, HfAl at 2.6 Å", "this ZnS is the 4H polytype, with four planes of anions to a repeat"], "other_endings": ["in the same DFT with Hf₃AlN ending in HfAl, Hf at 1.8 Å, N at 2.2 Å, Hf at 2.6 Å, which ranks 0.14 J/m² behind: electron barrier 1.39 eV, hole barrier 2.06 eV, dipole −0.72 eV and work of separation 1.59 J/m², with a bare work function of 4.06 eV for Hf₃AlN and Al–S nearest across (its joined cell's furthest atom, of Zn, moved 1.09 Å)"], "bonding": "shortest distance across 2.12 Å (N–Zn, the film's atom first); contacts within 1.17 times their covalent radii and 0.7 Å of both atoms' shortest: N–Zn 1.1 per nm² at 2.12 Å, Hf–S 11.7 per nm² at 2.55–2.97 Å, Hf–Zn 9.5 per nm² at 2.67–3.07 Å", "structure": {"cell_A": [[-7.592, 0.0, 0.0], [-3.796, -12.425, 0.0], [0.0, 0.0, 44.8]], "symbols": "Zn S Zn Zn S S Zn S Zn S Zn Zn S S Zn S Zn S Zn Zn S S Zn S Zn S Zn Zn S S Zn S Zn S Zn Zn S S Zn S Zn S Zn Zn S S Zn S Zn S Zn Zn S S Zn S Zn S Zn Zn S S Zn S Zn S Zn Zn S S Zn S Zn S Zn Zn S S Zn S Zn S Zn Zn S S Zn S Zn S Zn Zn S S Zn S Hf Al Hf N Hf Hf Al Hf N Hf Hf Al Hf N Hf Hf Al Hf N Hf Hf Al Hf N Hf Hf Al Hf N Hf Hf Al Hf N Hf Hf Al Hf N Hf Hf Al Hf N Hf Hf Al Hf N Hf Hf Al Hf N Hf Hf Al Hf N Hf Hf Al Hf N Hf Hf Al Hf N Hf Hf Al Hf N Hf", "substrate_atoms": 96, "positions_from_the_learned_potential_A": [[-7.59, -9.76, 7.25], [-7.6, -11.8, 6.57], [-5.7, -0.19, 7.63], [-5.7, -6.42, 8.37], [-5.7, -2.47, 7.7], [-5.7, -8.59, 7.79], [-3.8, -2.88, 8.84], [-3.8, -5.4, 8.95], [-5.7, -9.45, 10.08], [-5.7, -11.73, 9.94], [-7.59, -0.02, 11.1], [-7.59, -6.23, 11.16], [-7.59, -2.34, 11.12], [-7.59, -8.56, 11.09], [-5.69, -3.11, 12.2], [-5.69, -5.44, 12.2], [-7.59, -9.32, 13.3], [-7.59, -11.65, 13.3], [-5.69, -0.0, 14.39], [-5.69, -6.22, 14.39], [-5.69, -2.33, 14.39], [-5.69, -8.54, 14.39], [-3.8, -3.11, 15.49], [-3.8, -5.44, 15.49], [-5.69, -9.32, 16.58], [-5.69, -11.65, 16.58], [-7.59, -0.0, 17.68], [-7.59, -6.22, 17.68], [-7.59, -2.33, 17.68], [-7.59, -8.54, 17.68], [-5.69, -3.11, 18.78], [-5.69, -5.44, 18.78], [-7.59, -9.32, 19.87], [-7.59, -11.65, 19.87], [-5.69, -0.01, 20.97], [-5.73, -6.21, 20.89], [-5.75, -2.33, 20.97], [-5.71, -8.53, 20.97], [-3.79, -3.02, 21.93], [-3.9, -5.36, 21.96], [-5.42, -9.48, 22.98], [-5.63, -11.64, 23.38], [-10.86, -12.26, 24.91], [-7.75, -6.49, 23.94], [-7.13, -2.56, 24.45], [-8.25, -8.66, 25.13], [-3.71, -3.73, 25.17], [-5.92, -6.11, 25.35], [-3.8, -9.76, 7.25], [-3.8, -11.8, 6.57], [-1.9, -0.19, 7.63], [-9.49, -6.42, 8.37], [-1.9, -2.47, 7.7], [-9.49, -8.59, 7.79], [-7.59, -2.88, 8.84], [-7.6, -5.4, 8.95], [-9.49, -9.45, 10.08], [-9.49, -11.73, 9.94], [-3.8, -0.02, 11.1], [-3.8, -6.23, 11.16], [-3.8, -2.34, 11.12], [-3.8, -8.56, 11.09], [-1.9, -3.11, 12.2], [-1.9, -5.44, 12.2], [-3.8, -9.32, 13.3], [-3.8, -11.65, 13.3], [-1.9, -0.0, 14.39], [-9.49, -6.22, 14.39], [-1.9, -2.33, 14.39], [-9.49, -8.54, 14.39], [-7.59, -3.11, 15.49], [-7.59, -5.44, 15.49], [-9.49, -9.32, 16.58], [-9.49, -11.65, 16.58], [-3.8, -0.0, 17.68], [-3.8, -6.22, 17.68], [-3.8, -2.33, 17.68], [-3.8, -8.54, 17.68], [-1.9, -3.11, 18.78], [-1.9, -5.44, 18.78], [-3.8, -9.32, 19.87], [-3.8, -11.65, 19.87], [-5.7, -12.42, 21.05], [-1.99, -6.2, 20.92], [-1.8, -2.33, 21.01], [-9.48, -8.52, 21.0], [-7.55, -3.13, 22.27], [-7.63, -5.48, 21.95], [-9.54, -9.33, 23.15], [-9.41, -11.6, 23.18], [-7.63, -11.86, 24.64], [-3.87, -6.33, 24.02], [-3.65, -1.83, 23.98], [-3.83, -8.57, 24.22], [-1.57, -1.67, 25.03], [-2.0, -5.28, 24.81], [-7.04, -12.11, 37.98], [-2.64, -2.49, 38.23], [-8.11, -2.12, 36.29], [-5.89, -1.85, 35.87], [-3.69, -1.57, 35.52], [-8.55, -4.0, 33.71], [-1.52, -1.25, 33.7], [-3.69, -1.56, 31.9], [-5.9, -1.84, 31.52], [-8.11, -2.13, 31.13], [-7.05, -12.09, 29.32], [-2.66, -2.45, 29.3], [-8.09, -2.13, 27.46], [-5.86, -1.86, 27.2], [-3.71, -1.59, 26.82], [-5.52, -2.17, 37.98], [-4.92, -4.98, 38.23], [-2.8, -4.6, 36.29], [-8.17, -4.33, 35.87], [-5.97, -4.05, 35.52], [-3.24, -6.48, 33.71], [-3.79, -3.73, 33.7], [-5.97, -4.04, 31.9], [-8.18, -4.33, 31.52], [-2.79, -4.61, 31.12], [-5.5, -2.15, 29.36], [-4.93, -4.92, 29.26], [-2.71, -4.65, 27.46], [-8.09, -4.35, 27.25], [-6.01, -3.97, 26.75], [-7.8, -4.65, 37.98], [-7.19, -7.46, 38.23], [-5.08, -7.09, 36.29], [-2.86, -6.82, 35.87], [-8.24, -6.54, 35.52], [-5.51, -8.97, 33.71], [-6.07, -6.22, 33.7], [-8.25, -6.53, 31.9], [-2.87, -6.81, 31.52], [-5.08, -7.1, 31.1], [-7.76, -4.69, 29.37], [-7.24, -7.47, 29.25], [-5.03, -7.17, 27.55], [-2.85, -6.93, 27.21], [-8.26, -6.54, 26.76], [-2.49, -7.14, 37.98], [-9.47, -9.95, 38.23], [-7.35, -9.57, 36.29], [-5.13, -9.3, 35.87], [-2.93, -9.02, 35.52], [-7.79, -11.45, 33.71], [-8.35, -8.7, 33.7], [-2.94, -9.01, 31.9], [-5.14, -9.3, 31.52], [-7.36, -9.57, 31.14], [-2.46, -7.17, 29.36], [-9.47, -9.92, 29.23], [-7.29, -9.6, 27.39], [-5.09, -9.35, 27.1], [-2.95, -9.03, 26.66], [-4.76, -9.62, 37.98], [-0.36, -0.01, 38.23], [-9.63, -12.06, 36.29], [-7.41, -11.79, 35.87], [-5.21, -11.51, 35.52], [-6.27, -1.51, 33.71], [-10.63, -11.19, 33.7], [-5.21, -11.5, 31.9], [-7.42, -11.78, 31.52], [-9.64, -12.05, 31.12], [-4.75, -9.68, 29.34], [-4.2, -12.42, 29.29], [-9.62, -12.08, 27.47], [-7.42, -11.8, 26.82], [-5.19, -11.54, 26.78]], "relaxed_positions_A": [[-7.59, -9.76, 7.25], [-7.6, -11.8, 6.57], [-5.7, -0.19, 7.63], [-5.7, -6.42, 8.37], [-5.7, -2.47, 7.7], [-5.7, -8.59, 7.79], [-3.8, -2.88, 8.84], [-3.8, -5.4, 8.95], [-5.7, -9.45, 10.08], [-5.7, -11.73, 9.94], [-7.59, -0.02, 11.1], [-7.59, -6.23, 11.16], [-7.59, -2.34, 11.12], [-7.59, -8.56, 11.09], [-5.69, -3.11, 12.2], [-5.69, -5.44, 12.2], [-7.59, -9.32, 13.3], [-7.59, -11.65, 13.3], [-5.69, -0.0, 14.39], [-5.69, -6.22, 14.39], [-5.69, -2.33, 14.39], [-5.69, -8.54, 14.39], [-3.8, -3.11, 15.49], [-3.8, -5.44, 15.49], [-5.69, -9.32, 16.58], [-5.69, -11.65, 16.58], [-7.59, -0.0, 17.68], [-7.59, -6.22, 17.68], [-7.59, -2.33, 17.68], [-7.59, -8.54, 17.68], [-5.69, -3.11, 18.78], [-5.69, -5.44, 18.78], [-7.59, -9.32, 19.87], [-7.59, -11.65, 19.87], [-5.68, -0.0, 21.0], [-5.72, -6.2, 20.91], [-5.74, -2.32, 20.95], [-5.71, -8.52, 20.95], [-3.79, -3.0, 21.94], [-3.88, -5.35, 21.95], [-5.43, -9.47, 22.97], [-5.64, -11.62, 23.4], [-10.81, -12.38, 24.92], [-7.74, -6.51, 23.98], [-7.14, -2.51, 24.4], [-8.24, -8.69, 25.12], [-3.76, -3.73, 25.16], [-5.89, -6.11, 25.36], [-3.8, -9.76, 7.25], [-3.8, -11.8, 6.57], [-1.9, -0.19, 7.63], [-9.49, -6.42, 8.37], [-1.9, -2.47, 7.7], [-9.49, -8.59, 7.79], [-7.59, -2.88, 8.84], [-7.6, -5.4, 8.95], [-9.49, -9.45, 10.08], [-9.49, -11.73, 9.94], [-3.8, -0.02, 11.1], [-3.8, -6.23, 11.16], [-3.8, -2.34, 11.12], [-3.8, -8.56, 11.09], [-1.9, -3.11, 12.2], [-1.9, -5.44, 12.2], [-3.8, -9.32, 13.3], [-3.8, -11.65, 13.3], [-1.9, -0.0, 14.39], [-9.49, -6.22, 14.39], [-1.9, -2.33, 14.39], [-9.49, -8.54, 14.39], [-7.59, -3.11, 15.49], [-7.59, -5.44, 15.49], [-9.49, -9.32, 16.58], [-9.49, -11.65, 16.58], [-3.8, -0.0, 17.68], [-3.8, -6.22, 17.68], [-3.8, -2.33, 17.68], [-3.8, -8.54, 17.68], [-1.9, -3.11, 18.78], [-1.9, -5.44, 18.78], [-3.8, -9.32, 19.87], [-3.8, -11.65, 19.87], [-5.7, -12.41, 21.1], [-1.97, -6.2, 20.94], [-1.8, -2.32, 20.99], [-9.48, -8.53, 20.99], [-7.56, -3.12, 22.26], [-7.62, -5.5, 21.97], [-9.56, -9.34, 23.16], [-9.41, -11.59, 23.17], [-7.65, -11.86, 24.71], [-3.84, -6.3, 24.05], [-3.62, -1.82, 23.96], [-3.84, -8.55, 24.21], [-1.57, -1.68, 25.08], [-1.98, -5.22, 24.79], [-7.04, -12.13, 37.99], [-2.63, -2.51, 38.24], [-8.11, -2.13, 36.3], [-5.89, -1.87, 35.88], [-3.68, -1.58, 35.53], [-8.54, -4.02, 33.72], [-1.51, -1.27, 33.71], [-3.69, -1.58, 31.91], [-5.9, -1.86, 31.52], [-8.11, -2.15, 31.13], [-7.06, -12.11, 29.29], [-2.7, -2.45, 29.32], [-8.13, -2.13, 27.53], [-5.92, -1.88, 27.2], [-3.75, -1.58, 26.8], [-5.52, -2.19, 37.99], [-4.91, -4.99, 38.24], [-2.79, -4.62, 36.3], [-8.17, -4.35, 35.88], [-5.96, -4.07, 35.53], [-3.23, -6.5, 33.72], [-3.79, -3.75, 33.71], [-5.97, -4.06, 31.91], [-8.18, -4.34, 31.52], [-2.79, -4.63, 31.11], [-5.51, -2.17, 29.36], [-4.94, -4.93, 29.27], [-2.72, -4.63, 27.44], [-8.11, -4.33, 27.25], [-6.04, -3.97, 26.74], [-7.8, -4.67, 37.99], [-7.19, -7.48, 38.24], [-5.07, -7.1, 36.3], [-2.85, -6.84, 35.88], [-8.24, -6.56, 35.53], [-5.51, -8.99, 33.72], [-6.07, -6.24, 33.71], [-8.24, -6.55, 31.91], [-2.86, -6.83, 31.52], [-5.07, -7.11, 31.09], [-7.76, -4.73, 29.37], [-7.25, -7.48, 29.27], [-5.04, -7.17, 27.55], [-2.88, -6.92, 27.18], [-8.27, -6.51, 26.75], [-2.48, -7.16, 37.99], [-9.47, -9.96, 38.24], [-7.35, -9.59, 36.3], [-5.13, -9.32, 35.88], [-2.93, -9.04, 35.53], [-7.79, -11.47, 33.72], [-8.34, -8.72, 33.71], [-2.93, -9.03, 31.91], [-5.14, -9.31, 31.52], [-7.34, -9.6, 31.12], [-2.45, -7.16, 29.33], [-9.48, -9.91, 29.24], [-7.29, -9.6, 27.41], [-5.09, -9.35, 27.08], [-2.95, -9.02, 26.64], [-4.76, -9.64, 37.99], [-0.36, -0.02, 38.24], [-9.63, -12.07, 36.3], [-7.41, -11.81, 35.88], [-5.2, -11.52, 35.53], [-6.27, -1.53, 33.72], [-10.62, -11.21, 33.71], [-5.21, -11.52, 31.91], [-7.42, -11.8, 31.52], [-9.63, -12.07, 31.1], [-4.75, -9.7, 29.32], [-4.22, -12.41, 29.32], [-9.64, -12.09, 27.52], [-7.43, -11.77, 26.82], [-5.19, -11.54, 26.76]], "largest_force_eV_per_A": 0.027}, "notes_on_the_results": {"warnings": ["The joined cell has rearranged, moving an atom of Zn in ZnS by 2.0 Å, and another search could end elsewhere."]}, "run_times": ["structure search with the learned potential PET-MAD and D3 (171 atoms): 369 s on 16 vCPUs (AMD EPYC).", "r²SCAN+rVV10 potentials and edges of a bulk crystal in our DFT code (8 atoms): 7 s on 16 vCPUs (AMD EPYC).", "HSE06 band edges of a bulk crystal in our DFT code (8 atoms): 20 s on 16 vCPUs (Intel Xeon).", "r²SCAN+rVV10 relaxation of a slab in our DFT code, 5 runs (75 to 171 atoms): 56 to 731 s each on 16 vCPUs (AMD EPYC).", "r²SCAN+rVV10 single point of a slab in our DFT code, 2 runs (171 atoms): 438 to 468 s each on 60 vCPUs (Intel Xeon).", "r²SCAN+rVV10 single point of a slab in our DFT code, 3 runs (75 to 96 atoms): 97 to 405 s each on 16 vCPUs (AMD EPYC)."]}